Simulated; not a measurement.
{"material": "I4/m Ta₄N₅(001) on Fd-3m Lu₂Ti₂O₇(100)", "family": "metals on semiconductors and insulators", "design": {"substrate": "Lu2Ti2O7", "film": "Ta4N5", "fit": 1}, "method": "One abrupt interface between two stoichiometric slabs in vacuum, at 0 K, with the film strained to the substrate. Indices are on the axes of each space group's standard setting. Each crystal was relaxed beforehand in r²SCAN+rVV10 in VASP. The learned potential PET-MAD ranked its faces and endings, and with D3 chose the arrangement, and but for magnetic metals and some other magnets set the film's thinning and inner displacements and each slab's far face, which DFT holds as they are. r²SCAN+rVV10 in our DFT code (PAW, 480 eV, dipole correction) relaxed up to 6 Å on each side of the interface, and the same atoms of each slab alone, for up to three pairs of endings. The values are those of the pair with the highest work of separation less the cost of its two cuts, which is the potential's less what the bare slabs gain in DFT. Band edges are those of the unstrained bulk crystals in HSE06, plus any spin–orbit shift from r²SCAN in VASP, lined up by the atoms' potentials in each slab's middle, and followed to the interface along any field there.", "check_against_measurements": {"summary": "The barriers were compared with published measurements on 249 pairs, whatever face was measured and with a pair's two barriers related by its measured gap, and were 0.45 eV off for electrons and 0.53 for holes (root mean square), with the largest misses on wide gaps. Their differences between two substrates under one metal beat predicting none, though for electrons only narrowly without the gaps of over 5 eV, but those between two metals on one substrate didn't: they were 0.44 eV off against 0.38, though 70% of those measured at 0.2 eV or more had the right sign. The works were compared with those of 62 pairs, mostly from liquid drops on ceramics or glass and then raised by 28% (the median by which the solid metals' calculated surface energies exceed their liquids' measured surface tensions), and were 0.76 J/m² too high on average, most of all on nitrides, SiC and diamond, and their differences were worse than predicting none (1.04 against 0.54 J/m²). The dipole is unchecked. Where two metals' barriers were calculated to differ by 0.65 eV or more, the measured difference was typically a third of that, so a ranking of metals is the calculation's, and may not hold in real contacts. The 25 electron barriers that were calculated at 0.6 eV or less, with 1.5 eV or more for holes, were 0.5 eV too low on average. About a fifth of the library was added after this comparison: most of its magnets, ordered alloys and semimetals, every crystal of over 24 atoms, and those with Pr, Nd or a noble gas. Eleven electron barriers with those metals, seven of them Cr's, were then 0.77 eV off, or 0.43 without Cr on BN, which was 2.2 eV too low. Three more were stopped unfinished.", "properties": {"electron barrier": {"bar": "missed, with an error in a change of substrate of 0.63 eV, against a bar of 0.40 and 1.31 for predicting no change", "least_change_taken_as_resolved": "0.65 eV"}, "hole barrier": {"bar": "missed, with an error in a change of substrate of 0.80 eV, against a bar of 0.40 and 1.71 for predicting no change", "least_change_taken_as_resolved": "0.8 eV"}}, "failed": {"a barrier's change between two metals on one substrate": "an error of 0.44 eV, against a bar of 0.40 and 0.38 for predicting no change", "work of separation": "an error in a change of 1.04 J/m², against a bar of 0.45 and 0.54 for predicting no change"}}, "known_limit": "Against measurements of liquid metals on crystals with a gap, this method's works of separation did worse than predicting no change. They are those of ideal, clean faces, and can be many times the measured ones, above all on diamond, SiC and nitrides. Where our DFT code holds a lanthanide's 4f shell in the core, it uses pslibrary's PAW files with an added f projector. That projector was set by agreement with VASP, so a repeat in VASP isn't wholly independent.", "warnings": ["The 4f electrons of Lu are held in the core, as for a trivalent atom, by pslibrary's PAW files with an added f projector that was set by agreement with VASP.", "Nothing tests how far the two crystals would react in time, or whether this interface could be grown. Other faces, endings or oxygen contents can give very different values."], "caution": "Some of these results are doubtful; see the notes after them.", "substrate": {"formula": "Lu2Ti2O7", "space_group": "Fd-3m", "lattice_lengths_A": [9.937, 9.937, 9.937], "face": "(100)", "cells_in_the_ending": 1, "outer_planes_before_relaxing": "O₂, LuTi at 1.2 Å, O at 2.1 Å, O₃ at 2.5 Å (the cut goes through a plane of O₅, and leaves it partly filled, with O₂)", "on_the_relaxed_bare_face": "each element's outermost atom lies at a depth of 0.0 Å for O, 1.0 Å for Ti and 1.0 Å for Lu", "hse06_gap_eV": 4.27, "r2scan_rvv10_gap_without_spin_orbit_coupling_eV": 3.05, "spin_orbit_coupling_included": true, "bare_ionisation_energy_eV": 9.11, "bare_electron_affinity_eV": 4.84}, "film": {"formula": "Ta4N5", "space_group": "I4/m", "lattice_lengths_A": [6.849, 6.849, 4.263], "face": "(001)", "cells_in_the_ending": 1, "outer_planes_before_relaxing": "Ta₄N₅, Ta₄N₅ at 2.1 Å", "on_the_relaxed_bare_face": "each element's outermost atom lies at a depth of 0.0 Å for N and 0.3 Å for Ta", "note": "The lattice lengths are the unstrained crystal's, and the bare levels the strained film's.", "bare_work_function_eV": 2.87}, "fit": "1 cell of Ta₄N₅(001) on 1 of Lu₂Ti₂O₇(100), with [010] along [011], in 49.4 Å² and 142 atoms; the film is strained by +2.6% and +2.6% in the plane and −1.3% along its normal", "values": {"electron_barrier_eV": 1.15, "hole_barrier_eV": 3.12, "work_of_separation_J_per_m2": 1.65, "shortest_distance_across_A": 1.91, "interface_dipole_eV": -3.11}, "standard_errors": {}, "definitions": {"electron_barrier_eV": "The substrate's conduction edge less the Fermi level.", "hole_barrier_eV": "The Fermi level less the substrate's valence edge.", "work_of_separation_J_per_m2": "The energy to part the interface into two relaxed slabs, with the film still strained.", "shortest_distance_across_A": "The shortest distance between an atom of the substrate and one of the film.", "interface_dipole_eV": "How far joining raises the film's levels against the substrate's, from where a common vacuum level puts them."}, "search": ["the learned potential PET-MAD, with D3's dispersion, relaxed 30 placings of 2 pairs of endings, and has a work of separation of 1.76 J/m² for this one", "Lu₂Ti₂O₇ ends, before relaxing and in one cell of its face, in O₂, LuTi at 1.2 Å, O at 2.1 Å, O₃ at 2.5 Å (the cut goes through a plane of O₅, and leaves it partly filled, with O₂)", "Ta₄N₅ ends, before relaxing and in one cell of its face, in Ta₄N₅, Ta₄N₅ at 2.1 Å"], "other_endings": ["in the same DFT with Lu₂Ti₂O₇ ending in O, LuTi at 1.2 Å, O at 2.1 Å, O₄ at 2.5 Å (the cut goes through a plane of O₅, and leaves it partly filled, with O), which ranks 0.12 J/m² behind: electron barrier 0.38 eV, hole barrier 3.90 eV, dipole −0.39 eV and work of separation 1.41 J/m², with a bare ionisation energy of 7.16 eV for Lu₂Ti₂O₇ and Ta–O nearest across (its joined cell's furthest atom, of O, moved 1.73 Å; less sure, for charge in r²SCAN's own bands, a rearranged joined cell and the start of a reaction or of mixing)"], "bonding": "shortest distance across 1.91 Å (Ta–O, the film's atom first); contacts within 1.17 times their covalent radii and 0.7 Å of both atoms' shortest: Ta–O 4.1 per nm² at 1.91–1.94 Å", "structure": {"cell_A": [[7.027, 0.0, 0.0], [0.0, 7.027, 0.0], [0.0, 0.0, 48.0]], "symbols": "O O Lu Ti O O O O O Lu Lu Ti Ti O O O O O O O Lu Lu Ti Ti O O O O O O O Lu Lu Ti Ti O O O O O O O Lu Lu Ti Ti O O O O O O O Lu Lu Ti Ti O O O O O O O Lu Lu Ti Ti O O O O O O O Lu Lu Ti Ti O O O O O Lu Ti O O Ta Ta Ta Ta N N N N N Ta Ta Ta Ta N N N N N Ta Ta Ta Ta N N N N N Ta Ta Ta Ta N N N N N Ta Ta Ta Ta N N N N N Ta Ta Ta Ta N N N N N", "substrate_atoms": 88, "positions_from_the_learned_potential_A": [[4.75, 1.93, 6.77], [4.76, 5.1, 6.78], [5.2, 0.0, 7.71], [4.7, 3.51, 7.66], [3.22, 3.51, 8.86], [3.66, 0.0, 9.07], [5.64, 4.78, 9.06], [5.64, 2.24, 9.05], [6.99, 7.02, 9.4], [3.58, 1.78, 10.2], [3.58, 5.25, 10.2], [6.82, 5.31, 10.28], [6.82, 1.71, 10.28], [0.05, 3.51, 11.08], [3.55, 3.51, 11.54], [1.54, 5.57, 11.26], [5.52, 1.45, 11.5], [1.54, 1.46, 11.26], [5.52, 5.58, 11.5], [3.53, 7.03, 12.04], [1.74, 3.51, 12.65], [5.25, 3.51, 12.75], [5.28, 7.03, 12.84], [1.79, 7.02, 12.61], [0.0, 0.0, 13.54], [0.0, 3.51, 13.95], [2.05, 1.47, 13.95], [4.98, 5.56, 13.95], [2.05, 5.56, 13.95], [4.98, 1.47, 13.95], [3.51, 3.51, 14.36], [0.0, 5.27, 15.2], [0.0, 1.76, 15.2], [3.51, 1.76, 15.2], [3.51, 5.27, 15.2], [3.51, 7.03, 16.03], [0.0, 0.0, 16.44], [4.98, 2.05, 16.44], [2.05, 4.98, 16.44], [4.98, 4.98, 16.44], [2.05, 2.05, 16.44], [7.03, 3.51, 16.85], [5.27, 0.0, 17.68], [1.76, 7.03, 17.68], [1.76, 3.51, 17.68], [5.27, 3.51, 17.68], [3.51, 3.51, 18.51], [3.51, 7.03, 18.92], [5.56, 4.98, 18.92], [1.47, 2.05, 18.92], [5.56, 2.05, 18.92], [1.47, 4.98, 18.92], [0.0, 7.03, 19.33], [3.51, 1.76, 20.16], [3.51, 5.27, 20.16], [0.0, 5.27, 20.16], [0.0, 1.76, 20.16], [7.03, 3.51, 21.0], [3.51, 3.51, 21.41], [1.47, 5.56, 21.41], [5.56, 1.47, 21.41], [1.47, 1.47, 21.41], [5.56, 5.56, 21.41], [3.51, 7.03, 21.82], [1.66, 3.51, 22.48], [5.26, 3.47, 22.68], [5.3, 0.01, 22.64], [1.75, 7.02, 22.52], [0.04, 0.03, 23.4], [0.03, 3.56, 23.81], [2.07, 1.54, 23.79], [5.06, 5.65, 24.12], [2.03, 5.57, 23.97], [5.08, 1.49, 24.06], [3.72, 3.57, 24.48], [0.01, 5.38, 25.03], [0.15, 1.78, 25.08], [3.39, 1.76, 25.0], [3.42, 5.37, 25.09], [3.54, 0.09, 25.97], [0.31, 0.02, 26.33], [2.54, 4.87, 26.66], [2.09, 2.23, 26.24], [6.92, 3.6, 26.5], [1.94, 0.05, 27.59], [1.4, 3.61, 27.51], [1.82, 2.11, 28.64], [1.01, 5.17, 28.62], [4.25, 1.57, 40.95], [2.63, 4.42, 40.95], [1.37, 0.29, 40.95], [5.52, 5.7, 40.95], [3.44, 6.51, 41.23], [4.7, 3.7, 41.19], [2.18, 2.28, 41.19], [6.25, 0.74, 41.19], [0.64, 5.25, 41.18], [0.61, 4.93, 39.01], [6.27, 1.05, 39.01], [5.01, 3.68, 39.0], [1.87, 2.31, 39.01], [6.95, 2.99, 38.97], [1.3, 0.15, 39.0], [5.57, 5.84, 39.0], [2.76, 4.37, 39.0], [4.11, 1.62, 39.0], [4.19, 1.44, 36.89], [2.69, 4.54, 36.89], [1.48, 0.24, 36.89], [5.4, 5.76, 36.89], [3.44, 6.51, 36.87], [4.72, 3.66, 36.89], [2.16, 2.33, 36.89], [6.28, 0.76, 36.9], [0.59, 5.24, 36.89], [0.66, 4.95, 34.79], [6.21, 1.02, 34.8], [4.99, 3.75, 34.79], [1.87, 2.26, 34.78], [6.95, 2.99, 34.81], [1.21, 0.14, 34.79], [5.66, 5.85, 34.81], [2.76, 4.29, 34.8], [4.11, 1.71, 34.81], [4.11, 1.39, 32.72], [2.71, 4.56, 32.69], [1.52, 0.17, 32.69], [5.42, 5.8, 32.69], [3.45, 6.48, 32.72], [4.79, 3.66, 32.72], [2.1, 2.31, 32.69], [6.29, 0.87, 32.7], [0.61, 5.19, 32.65], [0.59, 4.95, 30.54], [6.19, 1.02, 30.77], [4.85, 3.81, 30.78], [2.22, 2.14, 30.61], [6.85, 3.02, 30.49], [1.14, 0.27, 30.6], [5.71, 5.8, 30.54], [2.77, 4.2, 30.6], [4.2, 1.69, 30.5]], "relaxed_positions_A": [[4.75, 1.93, 6.77], [4.76, 5.1, 6.78], [5.2, 0.0, 7.71], [4.7, 3.51, 7.66], [3.22, 3.51, 8.86], [3.66, 0.0, 9.07], [5.64, 4.78, 9.06], [5.64, 2.24, 9.05], [6.99, 7.02, 9.4], [3.58, 1.78, 10.2], [3.58, 5.25, 10.2], [6.82, 5.31, 10.28], [6.82, 1.71, 10.28], [0.05, 3.51, 11.08], [3.55, 3.51, 11.54], [1.54, 5.57, 11.26], [5.52, 1.45, 11.5], [1.54, 1.46, 11.26], [5.52, 5.58, 11.5], [3.53, 7.03, 12.04], [1.74, 3.51, 12.65], [5.25, 3.51, 12.75], [5.28, 7.03, 12.84], [1.79, 7.02, 12.61], [0.0, 0.0, 13.54], [0.0, 3.51, 13.95], [2.05, 1.47, 13.95], [4.98, 5.56, 13.95], [2.05, 5.56, 13.95], [4.98, 1.47, 13.95], [3.51, 3.51, 14.36], [0.0, 5.27, 15.2], [0.0, 1.76, 15.2], [3.51, 1.76, 15.2], [3.51, 5.27, 15.2], [3.51, 7.03, 16.03], [0.0, 0.0, 16.44], [4.98, 2.05, 16.44], [2.05, 4.98, 16.44], [4.98, 4.98, 16.44], [2.05, 2.05, 16.44], [7.03, 3.51, 16.85], [5.27, 0.0, 17.68], [1.76, 7.03, 17.68], [1.76, 3.51, 17.68], [5.27, 3.51, 17.68], [3.51, 3.51, 18.51], [3.51, 7.03, 18.92], [5.56, 4.98, 18.92], [1.47, 2.05, 18.92], [5.56, 2.05, 18.92], [1.47, 4.98, 18.92], [0.0, 7.03, 19.33], [3.51, 1.76, 20.16], [3.51, 5.27, 20.16], [0.0, 5.27, 20.16], [0.0, 1.76, 20.16], [7.03, 3.51, 21.0], [3.51, 3.51, 21.41], [1.47, 5.56, 21.41], [5.56, 1.47, 21.41], [1.47, 1.47, 21.41], [5.56, 5.56, 21.41], [3.51, 7.03, 21.82], [1.65, 3.52, 22.48], [5.26, 3.51, 22.68], [5.22, 0.02, 22.74], [1.84, 7.03, 22.66], [0.04, 0.01, 23.44], [0.01, 3.54, 23.8], [1.97, 1.63, 23.77], [5.12, 5.55, 24.1], [1.95, 5.42, 23.86], [5.12, 1.53, 24.07], [3.66, 3.54, 24.38], [0.08, 5.34, 25.0], [0.13, 1.74, 24.99], [3.4, 1.66, 24.92], [3.42, 5.4, 24.95], [3.51, 0.05, 26.03], [0.24, 0.02, 26.29], [2.22, 4.92, 26.44], [2.03, 2.17, 26.22], [6.82, 3.53, 26.48], [1.87, -0.0, 27.48], [1.35, 3.54, 27.34], [1.81, 2.08, 28.62], [0.99, 5.13, 28.61], [4.27, 1.52, 40.96], [2.65, 4.38, 40.96], [1.39, 0.24, 40.96], [5.54, 5.66, 40.96], [3.46, 6.47, 41.24], [4.72, 3.66, 41.2], [2.2, 2.24, 41.2], [6.27, 0.69, 41.2], [0.66, 5.2, 41.19], [0.63, 4.89, 39.02], [6.29, 1.01, 39.02], [5.03, 3.64, 39.01], [1.89, 2.27, 39.02], [6.97, 2.95, 38.98], [1.32, 0.11, 39.01], [5.59, 5.8, 39.01], [2.79, 4.33, 39.01], [4.13, 1.58, 39.01], [4.21, 1.4, 36.9], [2.71, 4.5, 36.9], [1.5, 0.19, 36.9], [5.43, 5.72, 36.9], [3.46, 6.46, 36.88], [4.74, 3.62, 36.9], [2.18, 2.29, 36.91], [6.31, 0.72, 36.91], [0.61, 5.19, 36.91], [0.72, 4.92, 34.74], [6.25, 0.99, 34.77], [4.97, 3.7, 34.74], [1.9, 2.18, 34.73], [6.97, 2.96, 34.78], [1.24, 0.07, 34.82], [5.69, 5.78, 34.82], [2.79, 4.25, 34.82], [4.13, 1.64, 34.83], [4.18, 1.36, 32.71], [2.75, 4.5, 32.69], [1.55, 0.14, 32.69], [5.44, 5.75, 32.66], [3.48, 6.45, 32.71], [4.82, 3.61, 32.68], [2.16, 2.27, 32.64], [6.32, 0.79, 32.7], [0.64, 5.14, 32.61], [0.61, 4.87, 30.46], [6.22, 1.03, 30.75], [4.89, 3.67, 30.74], [2.24, 2.13, 30.51], [6.93, 2.96, 30.47], [1.18, 0.23, 30.65], [5.76, 5.76, 30.59], [2.77, 4.2, 30.61], [4.17, 1.58, 30.5]], "largest_force_eV_per_A": 0.068}, "notes_on_the_results": {"warnings": ["Lu₂Ti₂O₇'s bare levels, and so the dipole, are those of its partly filled plane, and may be far from a real surface's. So may the line-up, where the crystals hardly bond.", "Alone, the slab of Lu₂Ti₂O₇ has rearranged, moving an atom of O by 1.5 Å. Its bare levels are that slab's, and the work is measured against it."]}, "run_times": ["structure search with the learned potential PET-MAD and D3 (142 atoms): 415 s on 16 vCPUs (Intel Xeon).", "r²SCAN+rVV10 potentials and edges of a bulk crystal in our DFT code (22 atoms): 30 s on 16 vCPUs (AMD EPYC).", "HSE06 band edges of a bulk crystal in our DFT code (22 atoms): 35 s on 60 vCPUs (AMD EPYC).", "r²SCAN+rVV10 relaxation of a slab in our DFT code, 5 runs (88 to 142 atoms): 136 to 3,986 s each on 16 vCPUs (AMD EPYC).", "r²SCAN+rVV10 single point of a slab in our DFT code, 2 runs (142 atoms): 610 to 1,453 s each on 60 vCPUs (AMD EPYC, Intel Xeon).", "r²SCAN+rVV10 single point of a slab in our DFT code, 2 runs (88 atoms): 311 to 801 s each on 16 vCPUs (AMD EPYC).", "r²SCAN+rVV10 relaxation of a slab in our DFT code (54 atoms): 67 s on 16 vCPUs (Intel Xeon).", "r²SCAN+rVV10 single point of a slab in our DFT code (54 atoms): 62 s on 16 vCPUs (AMD EPYC)."]}